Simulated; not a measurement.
{"material": "amorphous Ge₁₂Ga₈Te₈₀", "family": "chalcogenide glasses", "design": {"Ge": 12, "As": 0, "Sb": 0, "Si": 0, "Ga": 8, "chalcogens": {"Te": 100}}, "nominal_atomic_percent": {"Ge": 12, "Ga": 8, "Te": 80.0}, "method": "One small cell of this glass, which a learned potential quenched from the melt. r²SCAN-D3 in the DFT code relaxed the atoms without spin, in a cell whose volume the potential had set, and HSE06 was run on the result. A gap lies between a cell's highest filled and lowest empty levels at Γ. The gap without tail states leaves about four orbitals per hundred atoms out of each band. The formation energy is from the elements' crystals, with no correction. The quench is many orders of magnitude faster than any real melt's, and the glass has no hydrogen or pores, so a deposited film may be denser or lighter. This composition may crystallise or unmix when it is really melted. In tests r²SCAN-D3 lowered the potential's resting cells by 20 to 75 meV/atom, so the potential's structures are approximate.", "check_against_measurements": "None of these values has been checked against measurements.", "atoms_in_the_cell": {"Ga": 6, "Ge": 10, "Te": 64}, "shows_crystalline_order": false, "formation_energy_ev_per_atom": 0.011, "r2scan_gap_ev": 0.568, "r2scan_gap_without_tail_states_ev": 0.975, "hse06_gap_ev": 0.864, "hse06_gap_without_tail_states_ev": 1.325, "relaxation": {"converged": true, "steps": 41, "energy_change_ev": -3.663, "largest_force_left_ev_per_angstrom": 0.048}, "structure_from_the_learned_potential": {"cubic_cell_side_angstrom": 14.172, "positions_angstrom": {"Ga": [[2.694, 12.158, 7.727], [8.404, 7.598, 7.413], [11.413, 4.918, 2.257], [14.143, 13.489, 10.347], [13.925, 0.975, 6.683], [8.648, 4.201, 13.511]], "Ge": [[10.659, 13.539, 11.946], [1.043, 13.987, 14.037], [11.707, 8.385, 4.044], [9.804, 6.515, 10.724], [5.324, 6.868, 4.27], [6.12, 8.569, 7.601], [6.617, 9.776, 3.146], [0.95, 9.858, 4.95], [12.843, 1.338, 2.666], [6.551, 1.051, 4.87]], "Te": [[11.545, 4.3, 4.814], [11.584, 11.105, 12.276], [7.74, 7.846, 11.752], [5.28, 12.618, 8.105], [12.959, 13.414, 1.105], [12.743, 10.743, 4.409], [4.653, 0.88, 11.047], [2.044, 10.048, 9.108], [0.922, 8.44, 7.155], [9.871, 8.048, 0.303], [8.898, 5.36, 8.615], [8.738, 13.268, 10.176], [10.532, 1.206, 8.247], [1.872, 3.935, 9.684], [13.897, 5.613, 10.576], [6.322, 1.313, 2.285], [1.737, 8.665, 2.748], [7.726, 1.793, 12.978], [1.627, 0.341, 8.524], [2.87, 13.783, 1.694], [12.94, 3.306, 0.962], [12.339, 7.362, 1.628], [10.591, 1.306, 3.993], [5.616, 4.046, 2.492], [11.688, 8.094, 9.875], [10.841, 4.667, 12.22], [7.805, 13.043, 5.642], [5.898, 10.364, 9.592], [1.267, 2.207, 12.891], [9.686, 0.317, 0.019], [3.89, 8.787, 12.63], [0.799, 5.912, 13.123], [7.593, 3.259, 5.851], [6.568, 12.015, 1.784], [12.549, 1.105, 11.378], [3.798, 3.691, 5.688], [4.901, 2.924, 9.24], [4.105, 0.925, 5.794], [12.005, 13.243, 6.802], [7.287, 11.722, 11.897], [8.868, 4.638, 1.878], [7.454, 1.999, 8.313], [5.86, 7.75, 1.79], [4.005, 2.635, 13.184], [1.172, 8.664, 13.063], [1.454, 12.275, 12.115], [12.643, 11.751, 9.083], [2.28, 12.058, 5.167], [0.698, 1.4, 4.286], [12.577, 6.694, 5.86], [8.395, 6.755, 4.907], [1.362, 4.337, 6.984], [10.088, 9.466, 8.058], [9.097, 9.394, 4.174], [6.55, 5.49, 12.524], [3.058, 4.602, 1.526], [12.667, 2.997, 7.812], [4.737, 6.432, 8.072], [3.752, 6.675, 10.684], [10.304, 10.753, 0.552], [5.044, 9.505, 5.336], [9.6, 12.831, 3.536], [4.149, 11.631, 0.481], [2.426, 6.249, 3.893]]}}, "structure_relaxed_by_dft": {"cubic_cell_side_angstrom": 14.172, "positions_angstrom": {"Ga": [[2.514, 12.359, 7.437], [8.596, 7.77, 7.063], [11.182, 4.83, 2.171], [0.012, 13.67, 10.331], [13.898, 1.175, 6.892], [8.429, 3.906, 13.303]], "Ge": [[11.093, 13.465, 12.12], [1.126, 13.743, 0.065], [11.687, 7.972, 4.017], [9.399, 6.655, 10.578], [5.42, 6.979, 4.285], [6.311, 8.866, 7.247], [6.456, 9.957, 3.035], [0.559, 9.946, 4.918], [13.133, 1.446, 2.841], [6.327, 1.264, 4.862]], "Te": [[11.039, 4.608, 4.819], [12.19, 11.197, 12.925], [7.423, 7.767, 12.045], [5.069, 13.141, 7.642], [13.122, 13.395, 1.48], [12.313, 10.484, 4.026], [4.474, 0.29, 10.89], [2.325, 10.107, 8.69], [0.362, 8.784, 7.251], [9.569, 7.946, 14.166], [8.371, 5.624, 8.466], [9.495, 12.828, 10.102], [10.516, 0.75, 8.107], [1.738, 3.421, 10.317], [13.933, 5.023, 11.266], [5.805, 1.453, 2.345], [1.648, 8.585, 2.922], [7.839, 1.48, 12.437], [1.655, 0.466, 8.546], [2.721, 12.405, 1.606], [13.23, 3.529, 1.281], [12.041, 7.285, 1.518], [11.104, 1.074, 4.465], [5.534, 4.209, 2.11], [11.249, 8.386, 10.111], [10.519, 4.864, 12.037], [7.564, 13.176, 5.368], [5.968, 10.679, 9.168], [1.741, 2.097, 13.703], [9.719, 0.222, 14.129], [3.952, 8.664, 11.983], [1.043, 6.065, 13.458], [7.599, 3.276, 5.96], [6.527, 12.174, 1.62], [12.718, 1.182, 11.606], [4.283, 4.185, 6.866], [5.7, 2.72, 10.221], [4.003, 1.204, 6.002], [12.395, 13.09, 6.745], [7.948, 10.893, 11.544], [8.855, 3.8, 1.725], [7.683, 1.905, 8.394], [5.767, 7.835, 1.738], [4.422, 1.587, 13.34], [1.3, 8.712, 12.799], [1.345, 12.253, 12.108], [12.978, 11.754, 9.089], [1.474, 12.365, 5.047], [0.722, 2.067, 4.648], [13.102, 6.301, 5.42], [9.072, 7.285, 4.424], [1.66, 4.371, 7.698], [10.332, 9.52, 7.78], [8.823, 10.109, 4.125], [6.274, 5.375, 12.877], [2.657, 4.428, 2.286], [12.253, 2.899, 7.99], [4.156, 7.233, 7.585], [4.243, 6.544, 10.298], [9.614, 10.809, 14.095], [4.824, 9.648, 5.133], [9.234, 13.64, 3.153], [4.624, 11.671, 13.902], [2.644, 6.377, 4.322]]}}, "run_times": ["a learned potential's quench at 0.5 K/ps in LAMMPS, 4 melts to a run, 4 runs (400 atoms): 3,807 to 5,488 s each on 4 vCPUs (AMD EPYC, Intel Xeon).", "a learned potential's quench of 6 small cells in LAMMPS (80 atoms): 242 s on 4 vCPUs (AMD EPYC).", "r²SCAN-D3 relaxation, 6 runs (77 to 82 atoms): 330 to 809 s each on 16 vCPUs (AMD EPYC, Intel Xeon).", "r²SCAN-D3 single point, 6 runs (77 to 82 atoms): 9 to 23 s each on 16 vCPUs (AMD EPYC, Intel Xeon).", "HSE06 single point, 6 runs (77 to 82 atoms): 29 to 111 s each on 16 vCPUs (AMD EPYC, Intel Xeon)."]}